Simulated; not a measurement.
{"material": "amorphous SiO₂ on Ge(001), slab 3 of 3", "what": "A dielectric film's permittivity, and the inverse capacitance of its ideal interface, calculated in r²SCAN+rVV10", "check_against_measurements": "Neither the interface capacitance nor the permittivity was checked against measurements on such a channel. On six capacitors the same method's interface capacitance failed its check, doing worse than guessing. So it is only this model interface's, and shouldn't be taken for a real device's.", "starting_cell": "A slab has 20 Å of the channel, at r²SCAN's lattice from VASP, under 15 Å of the insulator, in a cell of 65 Å² with vacuum on both sides. Hydrogen closes the channel's back, and one of its deep planes is held. The film is one small network of tetrahedra, which stands in for the glass but repeats with the cell. Its own bonds all join a cation to an anion, hydrogen closes its top, and the interface is abrupt, with no interlayer. By our own rule, the channel's 8 cut bonds go to the film's anions. 16 networks were annealed by switching bonds under a model of springs. The learned potential PET-MAD relaxed 12 of low energy, of which 12 kept their bonds. r²SCAN in our DFT code (PAW, 500 eV) relaxed the lowest 3 of those to 0.04 eV/Å. The runs that made it aren't among those below.", "relaxation": "r²SCAN+rVV10 in our DFT code relaxed that cell again, to 0.01 eV/Å, on r²SCAN's lattice, at which it leaves the channel in slight tension (about 0.6% in Ge), with no spin and with only its lowest 3 Å held. No atom moved more than 0.63 Å. It wasn't searched for unstable modes.", "warnings": ["The channel is only about 2 to 3 nm thick, so it is a quantum well and not a wafer's inversion layer. The inverse capacitance includes the carriers' depth in it, and so depends on its thickness, on their sign and density, and on whether the interface holds them. In many such cells they spread through the whole well.", "The k-mesh is too coarse to resolve the subbands away from Γ, or any other valleys, and there is no spin–orbit coupling. Neither effect was tested.", "So small a cell of a glass gives only rough values."], "definitions": "The permittivity is along the film's normal. For a film of thickness t, 1/C per area is t/(ε ε₀) plus this one interface's inverse capacitance, and a capacitor's other interface adds its own. t counts from an arbitrary plane between the two sides, at the height 27.42 Å in the structure below, and each Å by which that plane is moved into the film adds 11.29/ε m²/F. A negative value only means that the film acts thinner than t. The added oxide thickness is the same quantity in Å of SiO₂. The channel's quantum capacitance is left out, and is a further term in series, which can be far larger.", "with_relaxed_ions": {"method": "r²SCAN+rVV10, on 3×3 k-points with 0.026 eV of Fermi–Dirac smearing. A charged sheet over the film draws in 3×10¹² holes per cm², and the values come from a straight line through the potential's change in the film. The ions relax in its field, at 0 K, with the film free along its normal and in shear but clamped in its plane. Constant forces cancel those that the first relaxation left.", "program": "Our DFT code (PAW, 500 eV)", "known_error": "The inverse capacitance depends on the model by several m²/F. Two of CaF₂ on Si(111), with 20 and 30 Å of Si, differ by 3.2. Four of SiO₂ on Si(001), with different bonding, were nearly 5 apart in a trial, which missed our bar of 2.9. The permittivity's error is unknown here. In thicker, unstrained crystalline films on metals it was a median of 4% from measurements, but four of five above 30 were 18 to 110% too high.", "warnings": ["Some of these results are doubtful; see the notes after them."], "why_null": "The film is too thin or uneven for one permittivity, which varies by 9% in its middle. The inverse capacitance's own estimated error is 2.3 m²/F.", "errors_from_the_lines_bend_and_any_leak_alone": {"permittivity": 0.3, "inverse_capacitance_m2_per_F": 2.0}, "static_permittivity": null, "inverse_interface_capacitance_m2_per_F": null, "added_oxide_thickness_A": null, "notes_on_the_results": {"warnings": ["The gate stack's results may be inaccurate because the permittivity varies by 9.0% near the middle of the film. Use a thicker film of one material."]}}, "with_frozen_ions": {"method": "r²SCAN+rVV10, on 3×3 k-points with 0.026 eV of Fermi–Dirac smearing. A charged sheet over the film draws in 3×10¹² holes per cm², and the values come from a straight line through the potential's change in the film. The ions are frozen.", "program": "Our DFT code (PAW, 500 eV)", "known_error": "The inverse capacitance depends on the model by several m²/F. Two of CaF₂ on Si(111), with 20 and 30 Å of Si, differ by 3.2. Four of SiO₂ on Si(001), with different bonding, were nearly 5 apart in a trial, which missed our bar of 2.9. The permittivity's error is unknown here. In thicker, unstrained crystalline films on metals it was 5% too high on average.", "warnings": ["Some of these results are doubtful; see the notes after them."], "why_null": "The film is too thin or uneven for one permittivity, which varies by 5% in its middle. The inverse capacitance's own estimated error is 2.1 m²/F.", "errors_from_the_lines_bend_and_any_leak_alone": {"permittivity": 0.1, "inverse_capacitance_m2_per_F": 2.0}, "electronic_permittivity": null, "inverse_interface_capacitance_m2_per_F": null, "added_oxide_thickness_A": null, "notes_on_the_results": {"warnings": ["The gate stack's results may be inaccurate because the permittivity varies by 4.5% near the middle of the film. Use a thicker film of one material."]}}, "structure": {"about": "As relaxed above.", "cell_in_the_plane_A": [[8.033, 0.0], [0.0, 8.033]], "symbols": "Ge Ge Ge Ge Ge Ge Ge Ge Ge Ge Ge Ge Ge Ge Ge Ge Ge Ge Ge Ge Ge Ge Ge Ge Ge Ge Ge Ge Ge Ge Ge Ge Ge Ge Ge Ge Ge Ge Ge Ge Ge Ge Ge Ge Ge Ge Ge Ge Ge Ge Ge Ge Ge Ge Ge Ge Ge Ge Ge Ge H H H H H H H H Si Si Si Si Si Si Si Si Si Si Si Si Si Si Si Si Si Si Si Si Si O O O O O O O O O O O O O O O O O O O O O O O O O O O O O O O O O O O O O O O O O O O O H H H H", "positions_A": "7.64 4.03 26.95; 0.40 7.98 27.04; 3.75 8.00 27.12; 4.35 4.02 27.14; 8.02 6.03 25.64; 8.03 1.97 25.72; 4.03 6.01 25.75; 4.02 2.00 25.79; 2.03 5.97 24.31; 2.02 2.04 24.34; 6.00 6.08 24.28; 6.01 1.95 24.33; 2.03 4.00 22.88; 2.02 8.03 22.96; 5.99 8.05 22.85; 6.03 4.00 22.95; 8.03 4.01 21.52; 8.05 8.03 21.52; 3.98 8.04 21.48; 4.04 4.00 21.50; 8.03 6.02 20.11; 8.03 2.00 20.10; 4.01 6.01 20.10; 4.01 2.01 20.08; 2.00 6.01 18.69; 2.00 2.01 18.68; 6.03 6.03 18.70; 6.03 2.00 18.69; 2.00 4.02 17.28; 2.01 8.03 17.29; 6.03 8.03 17.28; 6.03 4.01 17.29; 8.03 4.02 15.87; 8.04 8.03 15.88; 4.02 8.03 15.88; 4.02 4.01 15.88; 8.03 6.02 14.47; 8.03 2.00 14.47; 4.02 6.02 14.47; 4.02 2.01 14.48; 2.01 6.02 13.06; 2.01 2.01 13.07; 6.02 6.02 13.06; 6.02 2.01 13.07; 2.01 4.01 11.66; 2.01 8.03 11.66; 6.02 8.03 11.66; 6.02 4.01 11.66; 0.00 4.02 10.26; 0.00 8.03 10.26; 4.02 8.03 10.25; 4.02 4.02 10.26; 8.03 6.02 8.85; 8.03 2.01 8.85; 4.02 6.02 8.85; 4.02 2.01 8.85; 2.01 6.02 7.47; 2.01 2.01 7.47; 6.02 6.02 7.47; 6.02 2.01 7.47; 2.01 4.83 6.50; 2.01 7.22 6.50; 2.01 3.21 6.50; 2.01 0.81 6.50; 6.02 4.83 6.50; 6.02 7.22 6.50; 6.02 0.81 6.50; 6.02 3.21 6.50; 1.71 2.61 40.48; 1.43 4.19 35.71; 2.59 8.02 42.05; 1.34 6.85 34.15; 6.53 5.03 36.65; 5.52 2.40 31.20; 1.00 5.41 41.36; 6.14 7.98 29.41; 6.64 5.04 43.21; 1.93 4.01 29.31; 2.44 1.49 30.99; 2.20 1.70 33.97; 5.29 1.46 33.99; 2.70 2.45 37.73; 2.45 6.44 31.21; 0.09 1.34 38.49; 6.26 6.58 34.08; 7.22 6.60 39.27; 5.52 5.52 31.31; 5.61 7.44 41.69; 5.57 2.24 36.89; 3.96 5.94 31.43; 2.06 7.98 27.69; 6.03 2.14 32.72; 4.74 7.99 28.58; 1.76 5.27 30.32; 5.56 6.14 42.66; 5.57 3.83 37.15; 2.86 2.69 39.33; 3.78 2.01 34.05; 0.10 5.49 42.70; 1.87 5.60 35.05; 1.68 6.50 32.62; 4.06 1.73 37.19; 1.73 2.53 29.96; 6.19 6.64 30.34; 7.44 7.88 28.47; 8.09 5.48 40.04; 6.29 1.35 30.22; 7.78 7.04 34.31; 0.77 4.20 28.23; 5.94 7.00 40.17; 5.32 7.87 33.85; 0.16 7.87 39.06; 6.71 6.08 37.84; 7.95 4.37 36.25; 5.72 3.98 30.82; 3.96 1.99 31.11; 1.37 1.54 37.49; 6.18 5.62 32.78; 1.43 2.93 34.69; 4.17 0.11 41.73; 1.92 1.34 41.45; 3.42 4.09 28.64; 6.03 4.03 27.72; 1.72 1.66 32.43; 1.98 0.23 34.62; 6.67 1.53 37.83; 2.38 7.95 30.58; 1.74 3.98 41.33; 0.29 2.39 39.71; 5.81 5.75 35.39; 2.44 3.85 36.93; 6.01 1.89 35.37; 2.03 6.66 41.37; 6.64 5.05 44.68; 6.63 0.36 42.16; 6.30 3.71 42.66; 2.33 -0.05 43.49"}, "run_times": ["r²SCAN+rVV10 relaxation of the stack in our DFT code (137 atoms): 666 s on 16 vCPUs (AMD EPYC).", "r²SCAN+rVV10 gating of the stack with frozen ions in our DFT code (137 atoms): 561 s on 16 vCPUs (AMD EPYC).", "r²SCAN+rVV10 gating of the stack with relaxed ions in our DFT code (137 atoms): 3,236 s on 32 vCPUs (AMD EPYC)."]}